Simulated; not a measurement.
{"series": "Wet etching by HF₂⁻, with 3 further water molecules: PO(OH)₂ bound to a bridge", "what_changes": "the group that leaves", "about": "These values are gathered from the members' own records, and the series may have further members that aren't given here. A pair of members is compared in the methods that have both. The methods disagree on it if two put it in opposite orders, each by more than any stated margin, and it's otherwise too close to tell if one is within that margin. Signs are counted likewise. A percentage is null where the mean size is within the margin. Agreement between methods doesn't show that they're right.", "quantities": [{"quantity": "the free-energy barrier at 25 °C, in kJ/mol, as the largest rise from the separate reactants, their complex or an intermediate", "methods_and_checks": ["Each cluster is a free molecule, whose name gives the bond that breaks after a dash, or as atoms 1 and 2 of its SMILES, and one step's rate isn't a film's etch rate. The functionals' values are def2-TZVPD single points by PySCF 2.15.1, in SMD water unless another continuum is named, on B3LYP-D4's structures, which a learned potential proposed, and with B3LYP-D4's vibrations. Any CCSD(T) is Psi4 1.11's DLPNO, with MP2's correction to the basis limit and ωB97M-V's solvation. The separate reactants are the cluster alone, and the etchant with its waters, each at 1 mol/L but for water, which is pure. Every method's barrier is along the path whose top is the lowest found by ωB97M-V, though it may start from a minimum beside that path, and every method's highest free energy is on that same path, which needn't be the lowest by the other methods. These calculations missed their check against measurements. ωB97M-V's barriers are 13 kJ/mol (17%) off on average for molecules in water, and order 49 of 53 clearly different pairs rightly, but its differences are about as far off as the measured ones are large. Against films' etch rates it's 27 kJ/mol (30%) off for Si, Ge and their compounds, and 44 (54%) too low for metals' oxides. It orders only 24 of 35 clear pairs of films rightly, and wrongly makes nitride faster than silica in dilute HF, and Ge slower than Si in H₂O₂."], "members": [{"member": "PO(OH)₂–OSi(OH)₃", "note": "Associative.", "ωB97M-V": 101.3, "PBE0-D3(BJ)": 114.8, "r²SCAN-D4": 110.0, "LC-ωPBE-D3(BJ)": 110.0, "ωB97M-V in C-PCM": 103.0}, {"member": "PO(OH)₂–OPO(OH)₂", "note": "Associative.", "ωB97M-V": 88.4, "PBE0-D3(BJ)": 96.0, "r²SCAN-D4": 91.1, "LC-ωPBE-D3(BJ)": 92.0, "ωB97M-V in C-PCM": 88.6}], "agreement": {"margin": 4.0, "all methods": {"on_each_member's_sign": {"agree": 2, "disagree": 0}, "on_each_pair's_order": {"agree": 1, "disagree": 0}}, "PBE0-D3(BJ) against ωB97M-V": {"on_each_member's_sign": {"agree": 2, "disagree": 0}, "on_each_pair's_order": {"agree": 1, "disagree": 0}, "mean_difference": 10.5, "mean_absolute_difference_as_percent_of_the_mean_size": 11.1, "mean_absolute_difference_in_changes_between_members_as_percent_of_their_mean_size": 45.7}, "r²SCAN-D4 against ωB97M-V": {"on_each_member's_sign": {"agree": 2, "disagree": 0}, "on_each_pair's_order": {"agree": 1, "disagree": 0}, "mean_difference": 5.7, "mean_absolute_difference_as_percent_of_the_mean_size": 6.0, "mean_absolute_difference_in_changes_between_members_as_percent_of_their_mean_size": 46.5}, "LC-ωPBE-D3(BJ) against ωB97M-V": {"on_each_member's_sign": {"agree": 2, "disagree": 0}, "on_each_pair's_order": {"agree": 1, "disagree": 0}, "mean_difference": 6.15, "mean_absolute_difference_as_percent_of_the_mean_size": 6.5, "mean_absolute_difference_in_changes_between_members_as_percent_of_their_mean_size": 39.5}, "ωB97M-V in C-PCM against ωB97M-V": {"on_each_member's_sign": {"agree": 2, "disagree": 0}, "on_each_pair's_order": {"agree": 1, "disagree": 0}, "mean_difference": 0.95, "mean_absolute_difference_as_percent_of_the_mean_size": 1.0, "mean_absolute_difference_in_changes_between_members_as_percent_of_their_mean_size": 11.6}}}, {"quantity": "the path's highest free energy above the separate reactants at 25 °C, in kJ/mol", "methods_and_checks": ["Each cluster is a free molecule, whose name gives the bond that breaks after a dash, or as atoms 1 and 2 of its SMILES, and one step's rate isn't a film's etch rate. The functionals' values are def2-TZVPD single points by PySCF 2.15.1, in SMD water unless another continuum is named, on B3LYP-D4's structures, which a learned potential proposed, and with B3LYP-D4's vibrations. Any CCSD(T) is Psi4 1.11's DLPNO, with MP2's correction to the basis limit and ωB97M-V's solvation. The separate reactants are the cluster alone, and the etchant with its waters, each at 1 mol/L but for water, which is pure. Every method's barrier is along the path whose top is the lowest found by ωB97M-V, though it may start from a minimum beside that path, and every method's highest free energy is on that same path, which needn't be the lowest by the other methods. These calculations missed their check against measurements. ωB97M-V's barriers are 13 kJ/mol (17%) off on average for molecules in water, and order 49 of 53 clearly different pairs rightly, but its differences are about as far off as the measured ones are large. Against films' etch rates it's 27 kJ/mol (30%) off for Si, Ge and their compounds, and 44 (54%) too low for metals' oxides. It orders only 24 of 35 clear pairs of films rightly, and wrongly makes nitride faster than silica in dilute HF, and Ge slower than Si in H₂O₂."], "members": [{"member": "PO(OH)₂–OSi(OH)₃", "ωB97M-V": 85.3, "PBE0-D3(BJ)": 84.7, "r²SCAN-D4": 74.7, "LC-ωPBE-D3(BJ)": 94.3, "ωB97M-V in C-PCM": 81.5}, {"member": "PO(OH)₂–OPO(OH)₂", "ωB97M-V": 45.9, "PBE0-D3(BJ)": 38.6, "r²SCAN-D4": 30.1, "LC-ωPBE-D3(BJ)": 49.3, "ωB97M-V in C-PCM": 41.6}], "agreement": {"margin": 4.0, "all methods": {"on_each_member's_sign": {"agree": 2, "disagree": 0}, "on_each_pair's_order": {"agree": 1, "disagree": 0}}, "PBE0-D3(BJ) against ωB97M-V": {"on_each_member's_sign": {"agree": 2, "disagree": 0}, "on_each_pair's_order": {"agree": 1, "disagree": 0}, "mean_difference": -3.95, "mean_absolute_difference_as_percent_of_the_mean_size": 6.0, "mean_absolute_difference_in_changes_between_members_as_percent_of_their_mean_size": 17.0}, "r²SCAN-D4 against ωB97M-V": {"on_each_member's_sign": {"agree": 2, "disagree": 0}, "on_each_pair's_order": {"agree": 1, "disagree": 0}, "mean_difference": -13.2, "mean_absolute_difference_as_percent_of_the_mean_size": 20.1, "mean_absolute_difference_in_changes_between_members_as_percent_of_their_mean_size": 13.2}, "LC-ωPBE-D3(BJ) against ωB97M-V": {"on_each_member's_sign": {"agree": 2, "disagree": 0}, "on_each_pair's_order": {"agree": 1, "disagree": 0}, "mean_difference": 6.2, "mean_absolute_difference_as_percent_of_the_mean_size": 9.5, "mean_absolute_difference_in_changes_between_members_as_percent_of_their_mean_size": 14.2}, "ωB97M-V in C-PCM against ωB97M-V": {"on_each_member's_sign": {"agree": 2, "disagree": 0}, "on_each_pair's_order": {"agree": 1, "disagree": 0}, "mean_difference": -4.05, "mean_absolute_difference_as_percent_of_the_mean_size": 6.2, "mean_absolute_difference_in_changes_between_members_as_percent_of_their_mean_size": 1.3}}}]}